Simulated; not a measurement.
{"material": "P6₃/mmc La(0001) on P2₁/c HfO₂(10-1)", "family": "metals on semiconductors and insulators", "design": {"substrate": "HfO2", "film": "La", "fit": 1}, "method": "One abrupt interface between two stoichiometric slabs in vacuum, at 0 K, with the film strained to the substrate. Indices are on the axes of each space group's standard setting. Each crystal was relaxed beforehand in r²SCAN+rVV10 in VASP. The learned potential PET-MAD ranked its faces and endings, and with D3 chose the arrangement, and but for magnetic metals and some other magnets set the film's thinning and inner displacements and each slab's far face, which DFT holds as they are. r²SCAN+rVV10 in our DFT code (PAW, 480 eV, dipole correction) relaxed up to 6 Å on each side of the interface, and the same atoms of each slab alone, for up to three pairs of endings. The values are those of the pair with the highest work of separation less the cost of its two cuts, which is the potential's less what the bare slabs gain in DFT. Band edges are those of the unstrained bulk crystals in HSE06, plus any spin–orbit shift from r²SCAN in VASP, lined up by the atoms' potentials in each slab's middle, and followed to the interface along any field there.", "check_against_measurements": {"summary": "The barriers were compared with published measurements on 249 pairs, whatever face was measured and with a pair's two barriers related by its measured gap, and were 0.45 eV off for electrons and 0.53 for holes (root mean square), with the largest misses on wide gaps. Their differences between two substrates under one metal beat predicting none, though for electrons only narrowly without the gaps of over 5 eV, but those between two metals on one substrate didn't: they were 0.44 eV off against 0.38, though 70% of those measured at 0.2 eV or more had the right sign. The works were compared with those of 62 pairs, mostly from liquid drops on ceramics or glass and then raised by 28% (the median by which the solid metals' calculated surface energies exceed their liquids' measured surface tensions), and were 0.76 J/m² too high on average, most of all on nitrides, SiC and diamond, and their differences were worse than predicting none (1.04 against 0.54 J/m²). The dipole is unchecked. Where two metals' barriers were calculated to differ by 0.65 eV or more, the measured difference was typically a third of that, so a ranking of metals is the calculation's, and may not hold in real contacts. The 25 electron barriers that were calculated at 0.6 eV or less, with 1.5 eV or more for holes, were 0.5 eV too low on average. About a fifth of the library was added after this comparison: most of its magnets, ordered alloys and semimetals, every crystal of over 24 atoms, and those with Pr, Nd or a noble gas. Eleven electron barriers with those metals, seven of them Cr's, were then 0.77 eV off, or 0.43 without Cr on BN, which was 2.2 eV too low. Three more were stopped unfinished.", "properties": {"electron barrier": {"bar": "missed, with an error in a change of substrate of 0.63 eV, against a bar of 0.40 and 1.31 for predicting no change", "least_change_taken_as_resolved": "0.65 eV"}, "hole barrier": {"bar": "missed, with an error in a change of substrate of 0.80 eV, against a bar of 0.40 and 1.71 for predicting no change", "least_change_taken_as_resolved": "0.8 eV"}}, "failed": {"a barrier's change between two metals on one substrate": "an error of 0.44 eV, against a bar of 0.40 and 0.38 for predicting no change", "work of separation": "an error in a change of 1.04 J/m², against a bar of 0.45 and 0.54 for predicting no change"}}, "known_limit": "Against measurements of liquid metals on crystals with a gap, this method's works of separation did worse than predicting no change. They are those of ideal, clean faces, and can be many times the measured ones, above all on diamond, SiC and nitrides.", "warnings": ["Nothing tests how far the two crystals would react in time, or whether this interface could be grown. Other faces, endings or oxygen contents can give very different values."], "caution": "Some of these results are doubtful; see the notes after them.", "substrate": {"formula": "HfO2", "space_group": "P2_1/c", "lattice_lengths_A": [5.093, 5.17, 5.267], "face": "(10-1)", "cells_in_the_ending": 1, "outer_planes_before_relaxing": "O, HfO at 0.7 Å, HfO at 1.1 Å, O₂ at 1.9 Å (the cut goes through a plane of O₂, and leaves it partly filled, with O)", "on_the_relaxed_bare_face": "each element's outermost atom lies at a depth of 0.0 Å for O and 1.0 Å for Hf", "hse06_gap_eV": 5.67, "r2scan_rvv10_gap_without_spin_orbit_coupling_eV": 4.57, "spin_orbit_coupling_included": true, "bare_ionisation_energy_eV": 7.58, "bare_electron_affinity_eV": 1.91}, "film": {"formula": "La", "space_group": "P6_3/mmc", "lattice_lengths_A": [3.75, 3.75, 11.956], "face": "(0001)", "cells_in_the_ending": 1, "outer_planes_before_relaxing": "La, La at 3.0 Å", "note": "The lattice lengths are the unstrained crystal's, and the bare levels the strained film's.", "bare_work_function_eV": 3.31}, "fit": "8 cells of La(0001) on 3 of HfO₂(10-1), with [1-100] along [101], in 103.9 Å² and 212 atoms; the film is strained by +3.4% and +3.2% in the plane and −2.7% along its normal", "values": {"electron_barrier_eV": 1.08, "hole_barrier_eV": 4.58, "work_of_separation_J_per_m2": 1.74, "shortest_distance_across_A": 2.32, "interface_dipole_eV": 0.31}, "standard_errors": {}, "definitions": {"electron_barrier_eV": "The substrate's conduction edge less the Fermi level.", "hole_barrier_eV": "The Fermi level less the substrate's valence edge.", "work_of_separation_J_per_m2": "The energy to part the interface into two relaxed slabs, with the film still strained.", "shortest_distance_across_A": "The shortest distance between an atom of the substrate and one of the film.", "interface_dipole_eV": "How far joining raises the film's levels against the substrate's, from where a common vacuum level puts them."}, "search": ["the learned potential PET-MAD, with D3's dispersion, relaxed 32 placings, and has a work of separation of 1.84 J/m² for this one", "HfO₂ ends, before relaxing and in one cell of its face, in O, HfO at 0.7 Å, HfO at 1.1 Å, O₂ at 1.9 Å (the cut goes through a plane of O₂, and leaves it partly filled, with O)", "La ends, before relaxing and in one cell of its face, in La, La at 3.0 Å"], "other_endings": [], "bonding": "shortest distance across 2.32 Å (La–O, the film's atom first); contacts within 1.17 times their covalent radii and 0.7 Å of both atoms' shortest: La–O 11.5 per nm² at 2.32–3.01 Å, La–Hf 1.0 per nm² at 3.44 Å", "structure": {"cell_A": [[0.0, 6.701, 0.0], [-15.511, 0.0, 0.0], [0.0, 0.0, 43.2]], "symbols": "O Hf O O Hf O O Hf O O Hf O O Hf O O Hf O O Hf O O Hf O O Hf O O Hf O O Hf O O Hf O O Hf O O Hf O O Hf O O Hf O O Hf O O Hf O O Hf O O Hf O O Hf O O Hf O O Hf O O Hf O O Hf O O Hf O O Hf O O Hf O O Hf O O Hf O O Hf O O Hf O O Hf O O Hf O O Hf O O Hf O O Hf O O Hf O O Hf O O Hf O O Hf O O Hf O O Hf O O Hf O O Hf O O Hf O O Hf O O Hf O O Hf O O Hf O O Hf O O Hf O O Hf O O Hf O O Hf O O Hf O O Hf O O Hf O O Hf O O Hf O La La La La La La La La La La La La La La La La La La La La La La La La La La La La La La La La", "substrate_atoms": 180, "positions_from_the_learned_potential_A": [[-5.58, 5.87, 6.59], [-5.34, 0.94, 7.53], [-6.39, 2.89, 7.5], [-9.11, 2.55, 7.71], [-10.25, 4.4, 7.9], [-9.37, 6.37, 8.55], [-6.84, 0.72, 8.76], [-7.6, 2.69, 9.2], [-6.49, 4.68, 9.4], [-9.01, 4.21, 9.74], [-7.96, 6.15, 9.95], [-8.63, 1.39, 10.48], [-6.05, 2.51, 10.67], [-5.39, 4.4, 11.31], [-6.41, 6.39, 11.47], [-9.09, 5.92, 11.73], [-10.13, 1.22, 11.84], [-9.49, 3.14, 12.51], [-6.91, 4.24, 12.67], [-7.54, 6.17, 13.3], [-6.5, 1.45, 13.44], [-9.01, 0.97, 13.71], [-7.97, 2.94, 13.85], [-8.6, 4.88, 14.48], [-6.02, 5.98, 14.64], [-5.38, 1.21, 15.28], [-6.42, 3.19, 15.42], [-9.09, 2.71, 15.68], [-10.13, 4.68, 15.82], [-9.49, 6.62, 16.45], [-6.91, 1.02, 16.62], [-7.54, 2.96, 17.25], [-6.5, 4.93, 17.39], [-9.01, 4.45, 17.65], [-7.97, 6.43, 17.79], [-8.6, 1.66, 18.43], [-6.02, 2.76, 18.59], [-5.38, 4.7, 19.23], [-6.42, 6.67, 19.37], [-9.09, 6.19, 19.63], [-10.13, 1.47, 19.77], [-9.49, 3.4, 20.4], [-6.91, 4.5, 20.57], [-7.54, 6.43, 21.19], [-6.5, 1.68, 21.39], [-9.01, 1.23, 21.62], [-7.97, 3.21, 21.71], [-8.63, 5.11, 22.38], [-6.14, 6.27, 22.76], [-5.37, 1.48, 23.2], [-6.39, 3.4, 23.35], [-9.05, 2.94, 23.65], [-10.16, 4.95, 23.74], [-9.4, 0.21, 24.29], [-6.7, 1.39, 24.96], [-7.58, 3.32, 25.13], [-6.48, 5.05, 25.36], [-9.06, 4.71, 25.56], [-7.89, 6.5, 25.49], [-7.35, 2.94, 27.11], [-0.41, 5.87, 6.59], [-0.17, 0.94, 7.53], [-1.22, 2.89, 7.5], [-3.94, 2.55, 7.71], [-5.08, 4.4, 7.9], [-4.2, 6.37, 8.55], [-1.67, 0.72, 8.76], [-2.43, 2.69, 9.2], [-1.32, 4.68, 9.4], [-3.84, 4.21, 9.74], [-2.79, 6.15, 9.95], [-3.46, 1.39, 10.48], [-0.88, 2.51, 10.67], [-0.22, 4.4, 11.31], [-1.24, 6.39, 11.47], [-3.92, 5.92, 11.73], [-4.96, 1.22, 11.84], [-4.32, 3.14, 12.51], [-1.74, 4.24, 12.67], [-2.37, 6.17, 13.3], [-1.33, 1.45, 13.44], [-3.84, 0.97, 13.71], [-2.8, 2.94, 13.85], [-3.43, 4.88, 14.48], [-0.85, 5.98, 14.64], [-0.21, 1.21, 15.28], [-1.25, 3.19, 15.42], [-3.92, 2.71, 15.68], [-4.96, 4.68, 15.82], [-4.32, 6.62, 16.45], [-1.74, 1.02, 16.62], [-2.37, 2.96, 17.25], [-1.33, 4.93, 17.39], [-3.84, 4.45, 17.65], [-2.8, 6.43, 17.79], [-3.43, 1.66, 18.43], [-0.85, 2.76, 18.59], [-0.21, 4.7, 19.23], [-1.25, 6.67, 19.37], [-3.92, 6.19, 19.63], [-4.96, 1.47, 19.77], [-4.32, 3.4, 20.4], [-1.74, 4.5, 20.57], [-2.39, 6.44, 21.17], [-1.36, 1.7, 21.35], [-3.87, 1.23, 21.68], [-2.82, 3.23, 21.74], [-3.5, 5.14, 22.39], [-0.97, 6.27, 22.67], [-0.22, 1.5, 23.14], [-1.25, 3.44, 23.31], [-3.87, 2.95, 23.69], [-4.92, 4.94, 23.84], [-4.27, 0.2, 24.43], [-1.47, 1.36, 24.77], [-2.34, 3.25, 25.19], [-1.22, 5.07, 25.36], [-3.74, 4.72, 25.62], [-2.63, 6.6, 25.59], [-3.21, 1.86, 26.51], [-10.75, 5.87, 6.59], [-10.51, 0.94, 7.53], [-11.56, 2.89, 7.5], [-14.28, 2.55, 7.71], [-15.42, 4.4, 7.9], [-14.54, 6.37, 8.55], [-12.01, 0.72, 8.76], [-12.77, 2.69, 9.2], [-11.66, 4.68, 9.4], [-14.18, 4.21, 9.74], [-13.13, 6.15, 9.95], [-13.8, 1.39, 10.48], [-11.22, 2.51, 10.67], [-10.56, 4.4, 11.31], [-11.58, 6.39, 11.47], [-14.26, 5.92, 11.73], [-15.3, 1.22, 11.84], [-14.66, 3.14, 12.51], [-12.08, 4.24, 12.67], [-12.71, 6.17, 13.3], [-11.67, 1.45, 13.44], [-14.18, 0.97, 13.71], [-13.14, 2.94, 13.85], [-13.77, 4.88, 14.48], [-11.19, 5.98, 14.64], [-10.56, 1.21, 15.28], [-11.59, 3.19, 15.42], [-14.26, 2.71, 15.68], [-15.3, 4.68, 15.82], [-14.66, 6.62, 16.45], [-12.08, 1.02, 16.62], [-12.71, 2.96, 17.25], [-11.67, 4.93, 17.39], [-14.18, 4.45, 17.65], [-13.14, 6.43, 17.79], [-13.77, 1.66, 18.43], [-11.19, 2.76, 18.59], [-10.56, 4.7, 19.23], [-11.59, 6.67, 19.37], [-14.26, 6.19, 19.63], [-15.3, 1.47, 19.77], [-14.66, 3.4, 20.4], [-12.08, 4.5, 20.57], [-12.73, 6.44, 21.16], [-11.68, 1.7, 21.35], [-14.19, 1.23, 21.62], [-13.14, 3.22, 21.7], [-13.81, 5.13, 22.35], [-11.27, 6.27, 22.64], [-10.54, 1.5, 23.13], [-11.57, 3.45, 23.29], [-14.22, 2.96, 23.61], [-15.3, 4.96, 23.72], [-14.59, 0.2, 24.26], [-11.85, 1.36, 24.67], [-12.76, 3.24, 25.11], [-11.65, 5.11, 25.33], [-14.14, 4.76, 25.49], [-13.07, 6.69, 25.52], [-13.58, 1.88, 26.38], [-14.93, 2.74, 36.61], [-14.93, 4.98, 33.91], [-1.22, 3.98, 30.87], [-15.33, 4.83, 27.57], [-3.3, 2.74, 36.61], [-3.29, 4.98, 33.91], [-5.13, 3.52, 30.84], [-3.51, 4.77, 28.36], [-1.36, 6.09, 36.61], [-1.35, 1.63, 33.91], [-3.52, 0.48, 30.9], [-1.71, 1.53, 28.49], [-7.18, 2.74, 36.61], [-7.17, 4.98, 33.91], [-9.27, 3.85, 30.94], [-7.05, 4.89, 28.52], [-5.24, 6.09, 36.61], [-5.23, 1.63, 33.91], [-6.98, 0.42, 30.96], [-5.38, 1.57, 27.36], [-11.05, 2.74, 36.61], [-11.05, 4.98, 33.91], [-12.95, 4.12, 30.72], [-10.66, 5.02, 27.58], [-9.12, 6.09, 36.61], [-9.11, 1.63, 33.91], [-10.97, 0.41, 30.93], [-8.91, 1.6, 28.47], [-12.99, 6.09, 36.61], [-12.99, 1.63, 33.91], [-14.95, 0.43, 31.01], [-12.89, 1.54, 28.56]], "relaxed_positions_A": [[-5.58, 5.87, 6.59], [-5.34, 0.94, 7.53], [-6.39, 2.89, 7.5], [-9.11, 2.55, 7.71], [-10.25, 4.4, 7.9], [-9.37, 6.37, 8.55], [-6.84, 0.72, 8.76], [-7.6, 2.69, 9.2], [-6.49, 4.68, 9.4], [-9.01, 4.21, 9.74], [-7.96, 6.15, 9.95], [-8.63, 1.39, 10.48], [-6.05, 2.51, 10.67], [-5.39, 4.4, 11.31], [-6.41, 6.39, 11.47], [-9.09, 5.92, 11.73], [-10.13, 1.22, 11.84], [-9.49, 3.14, 12.51], [-6.91, 4.24, 12.67], [-7.54, 6.17, 13.3], [-6.5, 1.45, 13.44], [-9.01, 0.97, 13.71], [-7.97, 2.94, 13.85], [-8.6, 4.88, 14.48], [-6.02, 5.98, 14.64], [-5.38, 1.21, 15.28], [-6.42, 3.19, 15.42], [-9.09, 2.71, 15.68], [-10.13, 4.68, 15.82], [-9.49, 6.62, 16.45], [-6.91, 1.02, 16.62], [-7.54, 2.96, 17.25], [-6.5, 4.93, 17.39], [-9.01, 4.45, 17.65], [-7.97, 6.43, 17.79], [-8.6, 1.66, 18.43], [-6.02, 2.76, 18.59], [-5.38, 4.7, 19.23], [-6.42, 6.67, 19.37], [-9.09, 6.19, 19.63], [-10.13, 1.47, 19.77], [-9.49, 3.4, 20.4], [-6.91, 4.5, 20.57], [-7.54, 6.43, 21.22], [-6.49, 1.7, 21.36], [-8.99, 1.24, 21.59], [-7.96, 3.22, 21.74], [-8.62, 5.13, 22.37], [-6.12, 6.27, 22.71], [-5.38, 1.49, 23.21], [-6.4, 3.42, 23.32], [-9.05, 2.97, 23.61], [-10.16, 4.96, 23.75], [-9.41, 0.24, 24.29], [-6.71, 1.42, 24.9], [-7.59, 3.34, 25.14], [-6.48, 5.06, 25.32], [-9.03, 4.75, 25.55], [-7.86, 6.54, 25.49], [-7.28, 3.03, 27.1], [-0.41, 5.87, 6.59], [-0.17, 0.94, 7.53], [-1.22, 2.89, 7.5], [-3.94, 2.55, 7.71], [-5.08, 4.4, 7.9], [-4.2, 6.37, 8.55], [-1.67, 0.72, 8.76], [-2.43, 2.69, 9.2], [-1.32, 4.68, 9.4], [-3.84, 4.21, 9.74], [-2.79, 6.15, 9.95], [-3.46, 1.39, 10.48], [-0.88, 2.51, 10.67], [-0.22, 4.4, 11.31], [-1.24, 6.39, 11.47], [-3.92, 5.92, 11.73], [-4.96, 1.22, 11.84], [-4.32, 3.14, 12.51], [-1.74, 4.24, 12.67], [-2.37, 6.17, 13.3], [-1.33, 1.45, 13.44], [-3.84, 0.97, 13.71], [-2.8, 2.94, 13.85], [-3.43, 4.88, 14.48], [-0.85, 5.98, 14.64], [-0.21, 1.21, 15.28], [-1.25, 3.19, 15.42], [-3.92, 2.71, 15.68], [-4.96, 4.68, 15.82], [-4.32, 6.62, 16.45], [-1.74, 1.02, 16.62], [-2.37, 2.96, 17.25], [-1.33, 4.93, 17.39], [-3.84, 4.45, 17.65], [-2.8, 6.43, 17.79], [-3.43, 1.66, 18.43], [-0.85, 2.76, 18.59], [-0.21, 4.7, 19.23], [-1.25, 6.67, 19.37], [-3.92, 6.19, 19.63], [-4.96, 1.47, 19.77], [-4.32, 3.4, 20.4], [-1.74, 4.5, 20.57], [-2.38, 6.43, 21.21], [-1.35, 1.71, 21.34], [-3.86, 1.23, 21.64], [-2.81, 3.22, 21.76], [-3.48, 5.14, 22.38], [-0.91, 6.26, 22.6], [-0.21, 1.49, 23.17], [-1.26, 3.45, 23.32], [-3.9, 2.95, 23.64], [-4.93, 4.94, 23.83], [-4.3, 0.2, 24.38], [-1.54, 1.34, 24.7], [-2.34, 3.26, 25.22], [-1.23, 5.12, 25.33], [-3.75, 4.71, 25.56], [-2.69, 6.61, 25.59], [-3.25, 1.85, 26.47], [-10.75, 5.87, 6.59], [-10.51, 0.94, 7.53], [-11.56, 2.89, 7.5], [-14.28, 2.55, 7.71], [-15.42, 4.4, 7.9], [-14.54, 6.37, 8.55], [-12.01, 0.72, 8.76], [-12.77, 2.69, 9.2], [-11.66, 4.68, 9.4], [-14.18, 4.21, 9.74], [-13.13, 6.15, 9.95], [-13.8, 1.39, 10.48], [-11.22, 2.51, 10.67], [-10.56, 4.4, 11.31], [-11.58, 6.39, 11.47], [-14.26, 5.92, 11.73], [-15.3, 1.22, 11.84], [-14.66, 3.14, 12.51], [-12.08, 4.24, 12.67], [-12.71, 6.17, 13.3], [-11.67, 1.45, 13.44], [-14.18, 0.97, 13.71], [-13.14, 2.94, 13.85], [-13.77, 4.88, 14.48], [-11.19, 5.98, 14.64], [-10.56, 1.21, 15.28], [-11.59, 3.19, 15.42], [-14.26, 2.71, 15.68], [-15.3, 4.68, 15.82], [-14.66, 6.62, 16.45], [-12.08, 1.02, 16.62], [-12.71, 2.96, 17.25], [-11.67, 4.93, 17.39], [-14.18, 4.45, 17.65], [-13.14, 6.43, 17.79], [-13.77, 1.66, 18.43], [-11.19, 2.76, 18.59], [-10.56, 4.7, 19.23], [-11.59, 6.67, 19.37], [-14.26, 6.19, 19.63], [-15.3, 1.47, 19.77], [-14.66, 3.4, 20.4], [-12.08, 4.5, 20.57], [-12.71, 6.44, 21.2], [-11.67, 1.72, 21.33], [-14.18, 1.23, 21.6], [-13.14, 3.22, 21.74], [-13.79, 5.14, 22.36], [-11.2, 6.26, 22.56], [-10.53, 1.51, 23.14], [-11.57, 3.47, 23.3], [-14.24, 2.96, 23.59], [-15.3, 4.94, 23.74], [-14.65, 0.18, 24.29], [-11.98, 1.32, 24.5], [-12.72, 3.21, 25.18], [-11.64, 5.15, 25.31], [-14.12, 4.72, 25.49], [-13.08, 6.67, 25.51], [-13.61, 1.84, 26.35], [-14.97, 2.71, 36.8], [-14.97, 4.96, 34.11], [-1.32, 3.8, 31.16], [-15.46, 4.9, 27.53], [-3.34, 2.71, 36.8], [-3.33, 4.96, 34.11], [-5.2, 3.58, 31.1], [-3.38, 4.92, 28.5], [-1.4, 6.06, 36.8], [-1.39, 1.61, 34.11], [-3.45, 0.41, 31.17], [-1.58, 1.65, 28.36], [-7.22, 2.71, 36.8], [-7.21, 4.96, 34.11], [-9.25, 3.75, 31.1], [-7.04, 5.0, 28.5], [-5.28, 6.06, 36.8], [-5.27, 1.61, 34.11], [-7.13, 0.46, 31.2], [-5.33, 1.7, 27.57], [-11.09, 2.71, 36.8], [-11.09, 4.96, 34.11], [-13.04, 3.99, 30.97], [-10.67, 5.05, 27.58], [-9.16, 6.06, 36.8], [-9.15, 1.61, 34.11], [-11.03, 0.36, 31.19], [-8.95, 1.63, 28.39], [-13.03, 6.06, 36.8], [-13.03, 1.61, 34.11], [-15.05, 0.35, 31.15], [-12.91, 1.47, 28.52]], "largest_force_eV_per_A": 0.085}, "notes_on_the_results": {"warnings": ["HfO₂'s bare levels, and so the dipole, are those of its partly filled plane, and may be far from a real surface's. So may the line-up, where the crystals hardly bond.", "The joined cell has rearranged, moving an atom of O in HfO₂ by 1.9 Å, and another search could end elsewhere.", "The crystals have begun to react or mix, and the values include that. These atoms have lost at least half of their shortest bonds to their own crystal, and are bonded to the other: 1 O of HfO₂ (from Hf to La).", "Relaxation hadn't settled in the joined cell (0.09 eV/Å)."]}, "run_times": ["structure search with the learned potential PET-MAD and D3 (212 atoms): 595 s on 16 vCPUs (AMD EPYC).", "r²SCAN+rVV10 potentials and edges of a bulk crystal in our DFT code (12 atoms): 13 s on 16 vCPUs (AMD EPYC).", "HSE06 band edges of a bulk crystal in our DFT code (12 atoms): 9 s on 16 vCPUs (AMD EPYC).", "r²SCAN+rVV10 relaxation of a slab in our DFT code, 4 runs (32 to 212 atoms): 282 to 22,845 s each on 16 vCPUs (AMD EPYC).", "r²SCAN+rVV10 single point of a slab in our DFT code (212 atoms): 1,571 s on 60 vCPUs (AMD EPYC).", "r²SCAN+rVV10 relaxation of a slab in our DFT code (180 atoms): 583 s on 16 vCPUs (Intel Xeon).", "r²SCAN+rVV10 single point of a slab in our DFT code (180 atoms): 400 s on 16 vCPUs (AMD EPYC).", "r²SCAN+rVV10 single point of a slab in our DFT code (32 atoms): 98 s on 16 vCPUs (AMD EPYC)."]}